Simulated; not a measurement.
{"material": "I-42m Cu₂CdSiTe₄(001) on Fm-3m LaAs(100)", "family": "junctions of semiconductors and insulators", "design": {"substrate": "LaAs", "film": "Cu2CdSiTe4", "fit": 1}, "method": "Our DFT code. r²SCAN+rVV10 with PAW at 480 eV and a dipole correction, on two stoichiometric slabs that meet at one interface, in vacuum. A metal's slab is about 12 Å thick, and another's about 18 to 22 Å, or less in the densest crystals. The learned potential PET-MAD, with D3, thins the strained film, relaxes each slab's far face, and searches the placings of a few stored endings. It moves a magnetic metal, and some other magnets, only as a whole, and those thin as a usual metal does. For up to three pairs of endings, DFT then relaxes up to 6 Å on each side of the interface, with the rest of the film rigid, and the same atoms of each slab alone. The values are those of the pair with the highest work of separation less the cost of its two cuts, which is the potential's less what the bare slabs gain in DFT. Band edges are the unstrained bulk crystals' in HSE06, plus spin–orbit shifts from r²SCAN in VASP where an element is as heavy as Cu (in a magnet, only with Se, Br, Te or I). They are lined up by the atoms' potentials in each slab's middle, and followed to the interface along any field there. Where a metal's carriers enter r²SCAN's own bands, they are read just behind the relaxed atoms. The crystals were relaxed once beforehand in VASP's r²SCAN+rVV10, and PET-MAD ranked their faces.", "check_against_measurements": {"summary": "The valence offsets were compared with published measurements on 103 pairs, whatever face was measured, and the conduction offsets on 40, many of them derived from measured gaps. They were 0.91 and 0.93 eV off (root mean square). Half of the valence offsets were within 0.38 eV, but 19 missed by over 1 eV, and the worst by 3.9 eV. Sorted afterwards, those with a face that is said to be made neutral by a partly filled plane, or with a warning of a field, did no better than predicting no change, and those with a gap of over 6 eV were about 1.2 eV off. The work and the dipole are unchecked. About a fifth of the library was added after this comparison: most of its magnets, ordered alloys and semimetals, every crystal of over 24 atoms, and those with Pr, Nd or a noble gas.", "properties": {"valence offset": {"bar": "missed, with a mean error in a change of 0.92 eV, against a bar of 0.35 and 1.76 for predicting no change", "least_change_taken_as_resolved": "0.95 eV"}, "conduction offset": {"bar": "missed, with a mean error in a change of 0.70 eV, against a bar of 0.35 and 1.42 for predicting no change", "least_change_taken_as_resolved": "0.95 eV"}}}, "known_limit": "Our DFT code often warns that a k-mesh, which is shifted off Γ, lacks the crystal's symmetry. For 107 bulk crystals with that warning, the HSE06 gaps were within 0.1 eV of VASP's. Its effect on the slabs is untested.", "no_result": "LaAs has no gap in HSE06 with spin–orbit coupling.", "run_times": ["structure search with the learned potential PET-MAD and D3 (64 atoms): 125 s on 16 vCPUs (AMD EPYC).", "r²SCAN+rVV10 potentials and edges of a bulk crystal in our DFT code, 2 runs (2 to 8 atoms): 5 to 8 s each on 16 vCPUs (AMD EPYC).", "HSE06 band edges of a bulk crystal in our DFT code, 2 runs (2 to 8 atoms): 5 to 15 s each on 16 vCPUs (AMD EPYC)."]}